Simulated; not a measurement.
{"property": "how strain changes a point defect's energies", "host": "wurtzite AlN", "formula": "AlN", "defect": "Y on a site of Al", "symbol": "Y_Al", "method": "Plane-wave PAW DFT, in a supercell of 300 sites with one k-point at Γ, Gaussian smearing of 0.01 eV and no symmetry, at 0 K and without vibrations, dispersion or spin–orbit coupling. Each charge starts from its own lowest site, structure and spin, which a search of many sites, rebonded shapes and random moves had found in r²SCAN and HSE06, without strain and with an older build. HSE06 relaxed the atoms to 0.005 eV/Å without strain, and to 0.01 at each strain of the series. DD-r²SCAN, r²SCAN and HSEsol each moved the atoms again, without strain. Each method has its own lattice and elastic constants, and its cutoff's middle is 510 eV in HSE06, 570 eV in DD-r²SCAN, 570 eV in r²SCAN and 570 eV in HSEsol. DD-r²SCAN is a dielectric-dependent global hybrid on r²SCAN, whose 23.6% of exact exchange is the inverse of r²SCAN's optical permittivity. G₀W₀ gives only the slope of the host's gap, on r²SCAN's orbitals and lattice and among 6×6×2 k-points, and warned that its gap or screening isn't converged. Each relaxed cell was searched for lower electronic states, with an open shell's net spin held. A strained one starts from the unstrained structure and magnetic order, so another form may come lower under strain. Dipoles come from the stress less the perfect supercell's, averaged over the defect's own symmetry. Charged formation energies have Kumagai and Oba's correction, with r²SCAN's static permittivity and its slope in the strain. Their dipoles take the band edge's own slope, in place of the program's estimated offset.", "known_error": "Against measurements, and as a share of their mean size, HSE06 missed the volumes of 12 dopants in Si, Ge, GaAs and diamond by 20% on average, the pressure shifts of 16 levels in Si, Ge, GaAs and InP by 19%, and the traceless dipoles of 6 defects in Si and diamond by 26%, with every clear sign right. Most of those levels' shifts are largely the band's own. No other host was checked, and so no oxide or nitride.", "definitions": "Strain and stress are positive in tension. The conventional cell's a lies along x and its b in the plane of x and y, and tensors are listed as xx, yy, zz, yz, xz and xy. The elastic dipole is minus the formation energy's slope in the strain, with the atoms' chemical potentials fixed. The relaxation volume is that energy's slope in the pressure, where 1 Å³ is 6.24 meV/GPa. It's the crystal's change of volume at a fixed number of sites. An atom's listed neighbours are only its nearest, and may leave out bonds that are over about a tenth longer. A charged defect's values depend on where its electrons go, and have the Fermi level tied to the valence band's top unless they name the conduction band. Where a strain splits either edge, dipoles and slopes take its mean, while the series takes the highest valence state and the lowest conduction one. Under biaxial strain the crystal is a film on the named plane with a free face, and under uniaxial stress a bar along the named direction with free sides, both by linear elasticity. Slopes are for the printed orientation under each equivalent plane or direction. The series takes at each sign the one that lowers the energy most, as if the defect could turn. Each charge is oriented and turned by itself, so the difference of two charges' printed slopes needn't be a level's. The values hold only for the printed form and its copies under the host's symmetry. Any form on an unlike site or along an unlike bond (basal instead of along c, or the reverse) wasn't strained, though it can lie close in energy and have slopes of the other sign.", "notes": ["r²SCAN has no value for the charge +1, since a carrier spread over the supercell."], "host_crystal": {"space_group": "P6_3mc", "a_b_c_Å": {"HSE06": [3.105, 3.105, 4.968], "DD-r²SCAN": [3.094, 3.094, 4.951], "r²SCAN": [3.107, 3.107, 4.979], "HSEsol": [3.093, 3.093, 4.946]}, "volume_per_atom_Å3": {"HSE06": 10.37, "DD-r²SCAN": 10.26, "r²SCAN": 10.41, "HSEsol": 10.25}, "bulk_modulus_GPa": {"HSE06": 212, "DD-r²SCAN": 220, "r²SCAN": 210, "HSEsol": 217}, "elastic_constants_in_HSE06_GPa": {"C11": 406, "C12": 140, "C13": 110, "C33": 381, "C44": 123, "C66": 133}, "band_gap_eV": {"HSE06": 5.62, "DD-r²SCAN": 6.79, "r²SCAN": 4.91, "HSEsol": 5.69}, "gap_under_pressure_meV_per_GPa": {"HSE06": 43.7, "DD-r²SCAN": 43.8, "r²SCAN": 42.1, "HSEsol": 42.6, "G₀W₀": 47.5}, "dipole_to_add_per_unit_charge_for_the_conduction_band_in_HSE06_eV": [12.2, 12.2, 4.4, 0.0, 0.0, 0.0]}, "states": [{"charge": 1, "net_spin_μB": 1, "structure_in_HSE06": {"point_group_within_0.04_Å": "m", "in_words": "One Y has 4 N at 2.13 to 2.21 Å, 1 N at 2.83 Å and 3 Al at 3.07 to 3.09 Å, and lies 0.17 Å from a site of Al, which in the perfect crystal has 4 neighbours at a mean 1.89 Å. The host's other largest moves are N by 0.46 Å. The largest moments, in μB, are 0.58 on N.", "nearest_atoms_Å": ["Y 0.00 0.00 0.00", "N 1.84 0.95 -0.52", "N 0.10 -2.07 -0.52", "N 0.08 -0.05 2.19", "N -1.84 1.06 -0.60", "N 0.08 -0.04 -2.83", "Al 1.71 0.88 -2.39", "Al 0.09 -1.93 -2.39", "Al -1.54 0.89 -2.53"]}, "Bader_charges_and_volumes_in_HSE06": "Y +2.00 e and 12.7 Å³; the perfect host's Al +2.48 e and 3.7 Å³; the perfect host's N -2.48 e and 17.0 Å³", "elastic_dipole_eV": {"HSE06": [15.0, 14.4, 18.7, -0.5, 0.9, -0.6], "DD-r²SCAN": [15.8, 15.2, 19.5, -0.6, 1.0, -0.6], "HSEsol": [14.9, 14.1, 18.5, -0.6, 1.0, -0.6]}, "relaxation_volume_Å3": {"HSE06": 12.2, "DD-r²SCAN": 12.4, "HSEsol": 11.9}, "relaxation_volume_with_the_Fermi_level_at_the_conduction_band_Å3": {"HSE06": 19.2, "DD-r²SCAN": 19.4, "HSEsol": 18.7}, "slopes_of_the_formation_energy": {"meV_per_%_of_biaxial_strain": {"(0 0 1)": {"HSE06": -186, "DD-r²SCAN": -200, "HSEsol": -178}}, "meV_per_%_of_strain_under_uniaxial_stress": {"[1 0 0], [0 1 0]": {"HSE06": -70, "DD-r²SCAN": -75, "HSEsol": -68}, "[1 1 0]": {"HSE06": -58, "DD-r²SCAN": -62, "HSEsol": -53}}}}, {"charge": 0, "net_spin_μB": 0, "structure_in_HSE06": {"point_group_within_0.1_Å": "3m", "in_words": "One Y has 4 N at 2.15 to 2.20 Å and 3 Al at 3.09 Å, and lies on a site of Al, which in the perfect crystal has 4 neighbours at a mean 1.89 Å.", "nearest_atoms_Å": ["Y 0.00 0.00 0.00", "N 1.79 1.03 -0.60", "N 0.00 -2.07 -0.60", "N -1.79 1.03 -0.60", "N 0.00 0.00 2.20", "Al 1.62 0.94 -2.46", "Al 0.00 -1.87 -2.46", "Al -1.62 0.94 -2.46"]}, "Bader_charges_and_volumes_in_HSE06": "Y +1.99 e and 12.6 Å³", "elastic_dipole_eV": {"HSE06": [18.5, 18.5, 13.2, 0.0, 0.0, 0.0], "DD-r²SCAN": [19.4, 19.4, 13.9, 0.0, 0.0, 0.0], "r²SCAN": [18.5, 18.5, 13.4, 0.0, 0.0, 0.0], "HSEsol": [18.4, 18.4, 13.0, 0.0, 0.0, 0.0]}, "relaxation_volume_Å3": {"HSE06": 12.5, "DD-r²SCAN": 12.6, "r²SCAN": 12.7, "HSEsol": 12.1}, "slopes_of_the_formation_energy": {"meV_per_%_of_biaxial_strain": {"(0 0 1)": {"HSE06": -293, "DD-r²SCAN": -309, "r²SCAN": -295, "HSEsol": -290}}, "meV_per_%_of_strain_under_uniaxial_stress": {"[1 0 0], [1 1 0], [0 1 0]": {"HSE06": -104, "DD-r²SCAN": -110, "r²SCAN": -105, "HSEsol": -102}}}}], "levels": [{"transition": "(+1/0)", "above_the_valence_band_eV": {"HSE06": 0.1, "DD-r²SCAN": 0.61, "HSEsol": 0.08}, "growth_of_its_distance_from_the_valence_band_meV_per_GPa": {"HSE06": 1, "DD-r²SCAN": 1, "HSEsol": 2}, "growth_of_its_distance_from_the_conduction_band_meV_per_GPa": {"HSE06": 42, "DD-r²SCAN": 43, "HSEsol": 41}}], "agreement_of_the_methods": "Each of the defect's volumes and slopes has 3 to 4 methods. Of the 9 that aren't close to zero, they agree on every sign, and their range is a median 6% of the largest size.", "series_in_HSE06": {"hydrostatic_pressure": {"volume_change_%": [-1.5, 0.0, 1.5], "pressure_GPa": [3.27, 0.0, -3.08], "band_gap_eV": [5.761, 5.623, 5.485], "charge_+1": {"change_in_formation_energy_meV": [246, 0, -239], "the_same_at_the_conduction_band_meV": [384, 0, -377], "mean_distance_from_Y_to_its_4_nearest_N_Å": [2.158, 2.167, 2.176]}, "charge_0": {"change_in_formation_energy_meV": [251, 0, -244], "mean_distance_from_Y_to_its_4_nearest_N_Å": [2.155, 2.164, 2.172]}, "(+1/0)_above_the_valence_band_eV": [0.109, 0.104, 0.099]}, "biaxial_strain_on_(0 0 1)": {"strain_%": [-2.0, -1.0, 0.0, 1.0, 2.0], "stress_GPa": [-10.51, -5.05, 0.0, 4.65, 8.92], "volume_change_per_unit_strain": 1.42, "band_gap_eV": [6.014, 5.84, 5.623, 5.405, 5.189], "rise_of_the_valence_top_beyond_its_mean_slope_meV": [28, -2, 0, -4, -15], "charge_+1": {"change_in_formation_energy_meV": [377, 179, 0, -194, -402], "the_same_at_the_conduction_band_meV": [768, 396, 0, -412, -835], "mean_distance_from_Y_to_its_4_nearest_N_Å": [2.147, 2.157, 2.167, 2.178, 2.19]}, "charge_0": {"change_in_formation_energy_meV": [570, 290, 0, -295, -592], "mean_distance_from_Y_to_its_4_nearest_N_Å": [2.144, 2.154, 2.164, 2.175, 2.186]}, "(+1/0)_above_the_valence_band_eV": [0.297, 0.215, 0.104, 0.003, -0.087], "notes": ["At +2%, (+1/0) lies in the valence band, so the charge +1 isn't stable in the gap there, though the supercell holds it."]}, "uniaxial_stress_along_[1 0 0]_unless_another_is_named": {"strain_%": [-1.0, 0.0, 1.0], "stress_GPa": [-3.53, 0.0, 3.35], "volume_change_per_unit_strain": 0.51, "band_gap_eV": [5.698, 5.623, 5.544], "charge_+1": {"direction": ["[1 1 0]", null, "[1 0 0]"], "change_in_formation_energy_meV": [54, 0, -77], "the_same_at_the_conduction_band_meV": [129, 0, -156], "mean_distance_from_Y_to_its_4_nearest_N_Å": [2.164, 2.167, 2.171]}, "charge_0": {"change_in_formation_energy_meV": [101, 0, -107], "mean_distance_from_Y_to_its_4_nearest_N_Å": [2.16, 2.164, 2.168]}, "(+1/0)_above_the_valence_band_eV": [0.151, 0.104, 0.074]}}, "run_times": ["HSE06 relaxation and search for lower states of the perfect supercell, in the DFT code (300 atoms): 30 s on one H100.", "HSE06 relaxation and search for lower states, in the DFT code, 2 runs (300 atoms): 31 to 35 s each on one H200.", "HSE06 relaxations and searches for lower states under strain of the perfect supercell, in the DFT code, 4 runs (300 atoms): 50 to 97 s each on one H200.", "HSE06 relaxations and searches for lower states under strain, in the DFT code, 2 runs (300 atoms): 188 to 236 s each on one H200.", "DD-r²SCAN relaxation and search for lower states of the perfect supercell, in the DFT code (300 atoms): 43 s on one H200.", "DD-r²SCAN relaxation and search for lower states, in the DFT code (300 atoms): 56 s on one H100.", "DD-r²SCAN relaxation and search for lower states, in the DFT code (300 atoms): 41 s on one H200.", "r²SCAN relaxation and search for lower states of the perfect supercell, in the DFT code (300 atoms): 66 s on 16 vCPUs (AMD EPYC).", "r²SCAN relaxation and search for lower states, in the DFT code, 2 runs (300 atoms): 167 to 467 s each on 16 vCPUs (AMD EPYC).", "HSEsol relaxation and search for lower states of the perfect supercell, in the DFT code (300 atoms): 36 s on one H200.", "HSEsol relaxation and search for lower states, in the DFT code, 2 runs (300 atoms): 43 to 56 s each on one H200."]}